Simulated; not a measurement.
{"formula": "AgInW2O8", "space_group": "C2/c", "property": "elastic stiffness", "method": {"name": "r²SCAN, from the stresses under strains of about 1% with the atoms relaxed, at 0 K", "program": "dft", "known_error": "In our tests of r²SCAN on semiconductors and insulators without moments, the bulk modulus was typically 6% from the measured one (167 crystals), and the shear modulus 4%, mostly too high (57)."}, "notes": ["The constants are the independent ones, in Voigt's notation, with x along a and y in the plane of a and b.", "The first three moduli are a polycrystal's, as Hill's means of Reuss's and Voigt's bounds, and they give the sound speeds and the Debye temperature. The hydrostatic bulk modulus is a single crystal's, in the limit of zero pressure. The minimum conductivity is Cahill's estimate of what vibrations alone would carry in the same solid fully disordered, at high temperature, and isn't the crystal's.", "An elastically stable crystal can still have unstable vibrations.", "The values leave out spin–orbit coupling.", "The remaining notes are on the crystal's structure and ground state.", "r²SCAN puts Cu's and Ag's filled d levels too high, so such a compound's gap is typically 0.8 to 1.5 eV too narrow, and can close."], "values": {"bulk_modulus_GPa": 130, "shear_modulus_GPa": 42.3, "young_modulus_GPa": 115, "poisson_ratio": 0.35, "elastically_stable": true, "elastic_constants_GPa": {"C11": 184, "C12": 109, "C13": 105, "C22": 164, "C23": 86.5, "C33": 232, "C44": 56.4, "C55": 56.4, "C66": 29.1, "C15": -1.6, "C25": -14.4, "C35": 7.7, "C46": -18.3}, "density_g_per_cm3": 7.96, "hydrostatic_bulk_modulus_GPa": 128, "bulk_modulus_bounds_GPa": [128, 131], "shear_modulus_bounds_GPa": [37.7, 47.0], "universal_anisotropy_index": 1.3, "bulk_over_shear_modulus": 3.07, "young_moduli_along_x_y_z_GPa": [99.3, 92.4, 163], "linear_compressibilities_along_x_y_z_per_TPa": [2.13, 3.72, 1.94], "longitudinal_sound_speed_km_per_s": 4.84, "transverse_sound_speed_km_per_s": 2.31, "mean_sound_speed_km_per_s": 2.59, "debye_temperature_K": 333, "minimum_lattice_thermal_conductivity_W_per_m_K": 0.98}, "structure": {"cell": {"a": 10.026, "b": 11.815, "c": 5.061, "beta": 90.82}, "sites": [["Ag", "4e", 0, 0.1438, 0.25], ["In", "4e", 0, 0.667, 0.25], ["W", "8f", 0.2455, 0.4113, 0.2579], ["O", "8f", 0.1208, 0.3241, 0.1016], ["O", "8f", 0.1352, 0.1914, 0.6336], ["O", "8f", 0.14, 0.4428, 0.5694], ["O", "8f", 0.1594, 0.0412, 0.0385]], "relaxed_in": "r²SCAN", "starting_structure": "a guess, made by putting other elements into another crystal's structure, and relaxing or resizing it with learned potentials"}, "ground_state": {"method": "r²SCAN", "program": "dft", "energy_above_hull_meV_per_atom": 0, "magnetic_order": "none"}, "run_times": {"this_property": ["r²SCAN relaxation in a fixed cell for the elastic constants, 9 runs (24 atoms, 64 k-points): from 11 s to 40 s (both of those: 5 steps) on 16 vCPUs, summing to 2.5 min."]}}